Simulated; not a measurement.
{"property": "how strain changes a point defect's energies", "host": "rock-salt MgO", "formula": "MgO", "defect": "Na on a site of Mg paired with Na on a site of Mg", "symbol": "Na_Mg–Na_Mg", "method": "Plane-wave PAW DFT, in a supercell of 160 sites with one k-point away from Γ, Gaussian smearing of 0.01 eV and no symmetry, at 0 K and without vibrations, dispersion or spin–orbit coupling. Each charge starts from its own lowest site, structure and spin, which a search of many sites, rebonded shapes and random moves had found in r²SCAN and HSE06, without strain and with an older build. HSE06 relaxed the atoms to 0.005 eV/Å without strain, and to 0.01 at each strain of the series. DD-r²SCAN, r²SCAN and HSEsol each moved the atoms again, without strain. Each method has its own lattice and elastic constants, and its cutoff's middle is 510 eV in HSE06, 570 eV in DD-r²SCAN, 570 eV in r²SCAN and 570 eV in HSEsol. DD-r²SCAN is a dielectric-dependent global hybrid on r²SCAN, whose 33.3% of exact exchange is the inverse of r²SCAN's optical permittivity. G₀W₀ gives only the slope of the host's gap, on r²SCAN's orbitals and lattice and among 6×6×6 k-points. Each relaxed cell was searched for lower electronic states, with an open shell's net spin held. A strained one starts from the unstrained structure and magnetic order, so another form may come lower under strain. Dipoles come from the stress less the perfect supercell's, averaged over the defect's own symmetry. Charged formation energies have Kumagai and Oba's correction, with r²SCAN's static permittivity and its slope in the strain. Their dipoles take the band edge's own slope, in place of the program's estimated offset.", "known_error": "Against measurements, and as a share of their mean size, HSE06 missed the volumes of 12 dopants in Si, Ge, GaAs and diamond by 20% on average, the pressure shifts of 16 levels in Si, Ge, GaAs and InP by 19%, and the traceless dipoles of 6 defects in Si and diamond by 26%, with every clear sign right. Most of those levels' shifts are largely the band's own. No other host was checked, and so no oxide or nitride.", "definitions": "Strain and stress are positive in tension. The conventional cell's a lies along x and its b in the plane of x and y, and tensors are listed as xx, yy, zz, yz, xz and xy. The elastic dipole is minus the formation energy's slope in the strain, with the atoms' chemical potentials fixed. The relaxation volume is that energy's slope in the pressure, where 1 Å³ is 6.24 meV/GPa. It's the crystal's change of volume at a fixed number of sites. An atom's listed neighbours are only its nearest, and may leave out bonds that are over about a tenth longer. A charged defect's values depend on where its electrons go, and have the Fermi level tied to the valence band's top unless they name the conduction band. Where a strain splits either edge, dipoles and slopes take its mean, while the series takes the highest valence state and the lowest conduction one. Under biaxial strain the crystal is a film on the named plane with a free face, and under uniaxial stress a bar along the named direction with free sides, both by linear elasticity. Slopes are for the printed orientation under each equivalent plane or direction. The series takes at each sign the one that lowers the energy most, as if the defect could turn. Each charge is oriented and turned by itself, so the difference of two charges' printed slopes needn't be a level's.", "notes": ["At the charge -2: In the search this pair lay above its separated parts at every Fermi level, so it isn't bound, and would last only while they can't move.", "All the methods share a supercell and k-point that needn't have the host's symmetry. Where an unpaired electron has nearly equal orbitals to choose from, that can pick one or turn the dipole.", "r²SCAN has no value for the charge 0, since its spin was shared out differently.", "r²SCAN has no value for the charge -1, since its spin was shared out differently."], "host_crystal": {"space_group": "Fm-3m", "a_b_c_Å": {"HSE06": [4.202, 4.202, 4.202], "DD-r²SCAN": [4.166, 4.166, 4.166], "r²SCAN": [4.204, 4.204, 4.204], "HSEsol": [4.175, 4.175, 4.175]}, "volume_per_atom_Å3": {"HSE06": 9.27, "DD-r²SCAN": 9.04, "r²SCAN": 9.29, "HSEsol": 9.1}, "bulk_modulus_GPa": {"HSE06": 167, "DD-r²SCAN": 181, "r²SCAN": 167, "HSEsol": 173}, "elastic_constants_in_HSE06_GPa": {"C11": 306, "C12": 97, "C44": 155}, "band_gap_eV": {"HSE06": 6.55, "DD-r²SCAN": 8.94, "r²SCAN": 5.69, "HSEsol": 6.69}, "gap_under_pressure_meV_per_GPa": {"HSE06": 64.5, "DD-r²SCAN": 64.7, "r²SCAN": 61.2, "HSEsol": 63.3, "G₀W₀": 73.0}, "dipole_to_add_per_unit_charge_for_the_conduction_band_in_HSE06_eV": [10.8, 10.8, 10.8, 0.0, 0.0, 0.0]}, "states": [{"charge": 0, "net_spin_μB": 2, "structure_in_HSE06": {"point_group_within_0.04_Å": "mmm", "in_words": "One Na has 6 O at 2.19 to 2.30 Å, 11 Mg at 2.93 to 3.04 Å and 1 Na at 3.04 Å, and lies on a site of Mg, which in the perfect crystal has 6 neighbours at a mean 2.10 Å. A second has the same distances. The largest moments, in μB, are 0.63 on O and 0.63 on O.", "nearest_atoms_Å": ["Na 0.00 -1.07 1.07", "Na 0.00 1.07 -1.07", "O -2.19 -1.03 1.03", "O 2.19 1.03 -1.03", "O 2.19 -1.03 1.03", "O -2.19 1.03 -1.03", "O 0.00 -1.06 3.27", "O 0.00 1.06 -3.27", "O 0.00 -3.27 1.06", "O 0.00 3.27 -1.06", "O 0.00 -1.22 -1.22", "O 0.00 1.22 1.22", "Mg 0.00 -3.15 3.14", "Mg 0.00 3.15 -3.14", "Mg -2.09 -3.15 1.05", "Mg 2.09 -1.05 3.14", "Mg 2.09 1.06 -3.14", "Mg -2.09 -1.06 3.14", "Mg -2.09 1.05 -3.14", "Mg 2.09 3.15 -1.05"]}, "Bader_charges_and_volumes_in_HSE06": "Na +0.84 e and 6.5 Å³; Na +0.84 e and 6.5 Å³; the perfect host's Mg +1.74 e and 4.5 Å³; the perfect host's O -1.74 e and 14.1 Å³", "elastic_dipole_eV": {"HSE06": [13.6, 11.5, 11.5, -5.0, 0.0, 0.0], "DD-r²SCAN": [14.4, 12.2, 12.2, -4.1, 0.0, 0.0], "HSEsol": [13.2, 11.2, 11.2, -5.2, 0.0, 0.0]}, "relaxation_volume_Å3": {"HSE06": 11.7, "DD-r²SCAN": 11.5, "HSEsol": 11.0}, "slopes_of_the_formation_energy": {"meV_per_%_of_biaxial_strain": {"(0 0 1), (0 1 0)": {"HSE06": -177, "DD-r²SCAN": -193, "HSEsol": -176}, "(1 0 0)": {"HSE06": -144, "DD-r²SCAN": -158, "HSEsol": -144}}, "meV_per_%_of_strain_under_uniaxial_stress": {"[1 1 0], [1 -1 0], [1 0 -1], [1 0 1]": {"HSE06": -85, "DD-r²SCAN": -90, "HSEsol": -82}, "[0 1 1]": {"HSE06": -17, "DD-r²SCAN": -30, "HSEsol": -12}, "[0 1 -1]": {"HSE06": -120, "DD-r²SCAN": -118, "HSEsol": -123}}}}, {"charge": -1, "net_spin_μB": 1, "structure_in_HSE06": {"point_group_within_0.04_Å": "mm2", "in_words": "One Na has 6 O at 2.21 to 2.30 Å, 11 Mg at 2.93 to 3.03 Å and 1 Na at 2.99 Å, and lies on a site of Mg, which in the perfect crystal has 6 neighbours at a mean 2.10 Å. A second has the same distances. The largest moments, in μB, are 0.64 on O.", "nearest_atoms_Å": ["Na 1.06 1.06 0.00", "Na -1.06 -1.06 0.00", "O -3.27 -1.07 0.00", "O -1.02 -1.06 -2.21", "O -1.02 -1.06 2.21", "O 1.06 1.02 2.21", "O 1.06 1.02 -2.21", "O -1.15 1.15 0.00", "O 1.07 3.27 0.00", "O -1.05 -3.28 0.00", "O 3.28 1.05 0.00", "O 1.23 -1.23 0.00", "Mg -1.03 1.03 2.06", "Mg 1.05 3.13 2.08", "Mg -3.13 -1.05 2.08", "Mg -3.13 -1.05 -2.08", "Mg -1.03 1.03 -2.06", "Mg 1.05 3.13 -2.08", "Mg -1.03 3.15 0.00", "Mg 3.14 3.13 0.00"]}, "Bader_charges_and_volumes_in_HSE06": "Na +0.83 e and 6.4 Å³; Na +0.83 e and 6.4 Å³", "elastic_dipole_eV": {"HSE06": [11.6, 11.6, 12.9, 0.0, 0.0, 2.3], "DD-r²SCAN": [12.0, 12.0, 13.5, 0.0, 0.0, 2.0], "HSEsol": [11.3, 11.3, 12.5, 0.0, 0.0, 2.5]}, "relaxation_volume_Å3": {"HSE06": 11.5, "DD-r²SCAN": 11.1, "HSEsol": 10.8}, "relaxation_volume_with_the_Fermi_level_at_the_conduction_band_Å3": {"HSE06": 1.2, "DD-r²SCAN": 0.7, "HSEsol": 0.7}, "slopes_of_the_formation_energy": {"meV_per_%_of_biaxial_strain": {"(0 0 1)": {"HSE06": -150, "DD-r²SCAN": -160, "HSEsol": -150}, "(0 1 0), (1 0 0)": {"HSE06": -171, "DD-r²SCAN": -183, "HSEsol": -169}}, "meV_per_%_of_strain_under_uniaxial_stress": {"[1 1 0]": {"HSE06": -96, "DD-r²SCAN": -96, "HSEsol": -96}, "[1 -1 0]": {"HSE06": -47, "DD-r²SCAN": -54, "HSEsol": -43}, "[1 0 -1], [0 1 1], [1 0 1], [0 1 -1]": {"HSE06": -81, "DD-r²SCAN": -86, "HSEsol": -79}}}}, {"charge": -2, "net_spin_μB": 0, "structure_in_HSE06": {"point_group_within_0.1_Å": "mmm", "in_words": "One Na has 6 O at 2.21 to 2.24 Å, 1 Na at 2.91 Å and 11 Mg at 2.92 to 2.97 Å, and lies on a site of Mg, which in the perfect crystal has 6 neighbours at a mean 2.10 Å. One Na has 6 O at 2.21 to 2.24 Å, 1 Na at 2.91 Å and 11 Mg at 2.91 to 2.97 Å, and lies on a site of Mg, which in the perfect crystal has 6 neighbours at a mean 2.10 Å.", "nearest_atoms_Å": ["Na 1.03 1.03 0.00", "Na -1.03 -1.03 0.00", "O -1.05 -1.05 -2.21", "O -1.05 -1.05 2.21", "O 1.05 1.05 2.21", "O 1.05 1.05 -2.21", "O 1.18 -1.18 0.00", "O -1.18 1.18 0.00", "O -3.27 -1.06 0.00", "O -1.06 -3.27 0.00", "O 3.27 1.06 0.00", "O 1.06 3.27 0.00", "Mg -1.04 1.04 2.06", "Mg 1.04 -1.04 -2.06", "Mg -1.03 1.03 -2.06", "Mg 1.03 -1.04 2.06", "Mg 1.04 3.13 2.08", "Mg -1.05 -3.13 2.08", "Mg -1.04 -3.13 -2.08", "Mg 3.13 1.04 -2.08"]}, "Bader_charges_and_volumes_in_HSE06": "Na +0.83 e and 6.3 Å³; Na +0.83 e and 6.3 Å³", "elastic_dipole_eV": {"HSE06": [13.5, 13.5, 13.1, 0.0, 0.0, -1.0], "DD-r²SCAN": [13.9, 13.9, 13.5, 0.0, 0.0, -1.0], "r²SCAN": [12.9, 12.9, 12.5, 0.0, 0.0, -1.0], "HSEsol": [13.2, 13.2, 12.8, 0.0, 0.0, -1.0]}, "relaxation_volume_Å3": {"HSE06": 12.8, "DD-r²SCAN": 12.2, "r²SCAN": 12.2, "HSEsol": 12.1}, "relaxation_volume_with_the_Fermi_level_at_the_conduction_band_Å3": {"HSE06": -7.8, "DD-r²SCAN": -8.6, "r²SCAN": -7.4, "HSEsol": -8.2}, "slopes_of_the_formation_energy": {"meV_per_%_of_biaxial_strain": {"(0 0 1)": {"HSE06": -187, "DD-r²SCAN": -197, "r²SCAN": -181, "HSEsol": -187}, "(0 1 0), (1 0 0)": {"HSE06": -180, "DD-r²SCAN": -190, "r²SCAN": -174, "HSEsol": -180}}, "meV_per_%_of_strain_under_uniaxial_stress": {"[1 1 0]": {"HSE06": -79, "DD-r²SCAN": -82, "r²SCAN": -76, "HSEsol": -77}, "[1 -1 0]": {"HSE06": -99, "DD-r²SCAN": -103, "r²SCAN": -96, "HSEsol": -97}, "[1 0 -1], [0 1 1], [1 0 1], [0 1 -1]": {"HSE06": -86, "DD-r²SCAN": -89, "r²SCAN": -83, "HSEsol": -84}}}}], "levels": [{"transition": "(0/-1)", "above_the_valence_band_eV": {"HSE06": 0.55, "DD-r²SCAN": 1.58, "HSEsol": 0.5}, "growth_of_its_distance_from_the_valence_band_meV_per_GPa": {"HSE06": -1, "DD-r²SCAN": -2, "HSEsol": -1}, "growth_of_its_distance_from_the_conduction_band_meV_per_GPa": {"HSE06": 66, "DD-r²SCAN": 67, "HSEsol": 64}}, {"transition": "(-1/-2)", "above_the_valence_band_eV": {"HSE06": 0.98, "DD-r²SCAN": 2.06, "HSEsol": 0.94}, "growth_of_its_distance_from_the_valence_band_meV_per_GPa": {"HSE06": 8, "DD-r²SCAN": 7, "HSEsol": 8}, "growth_of_its_distance_from_the_conduction_band_meV_per_GPa": {"HSE06": 56, "DD-r²SCAN": 58, "HSEsol": 55}}], "agreement_of_the_methods": "Each of the defect's volumes and slopes has 3 to 4 methods. Of the 23 that aren't close to zero, they agree on every sign, and their range is a median 7% of the largest size. They agree on the order of the charges' volumes.", "series_in_HSE06": {"hydrostatic_pressure": {"volume_change_%": [-1.5, 0.0, 1.5], "pressure_GPa": [2.59, 0.0, -2.42], "band_gap_eV": [6.718, 6.554, 6.395], "charge_0": {"change_in_formation_energy_meV": [182, 0, -183], "mean_distance_from_Na_to_its_6_nearest_O_Å": [2.217, 2.231, 2.245]}, "charge_-1": {"change_in_formation_energy_meV": [179, 0, -179], "mean_distance_from_Na_to_its_6_nearest_O_Å": [2.212, 2.226, 2.24]}, "charge_-2": {"change_in_formation_energy_meV": [198, 0, -197], "mean_distance_from_Na_to_its_6_nearest_O_Å": [2.212, 2.225, 2.238]}, "(0/-1)_above_the_valence_band_eV": [0.544, 0.548, 0.551], "(-1/-2)_above_the_valence_band_eV": [1.003, 0.984, 0.967]}, "biaxial_strain_on_(0 0 1)_unless_another_is_named": {"strain_%": [-2.0, -1.0, 0.0, 1.0, 2.0], "stress_GPa": [-7.76, -3.63, 0.0, 3.2, 6.02], "volume_change_per_unit_strain": 1.36, "band_gap_eV": [6.792, 6.671, 6.554, 6.392, 6.232], "rise_of_the_valence_top_beyond_its_mean_slope_meV": [51, 29, 0, 15, 28], "charge_0": {"plane": ["(1 0 0)", "(1 0 0)", null, "(0 0 1)", "(0 0 1)"], "change_in_formation_energy_meV": [306, 148, 0, -174, -343], "mean_distance_from_Na_to_its_6_nearest_O_Å": [2.207, 2.219, 2.231, 2.245, 2.259]}, "charge_-1": {"plane": ["(0 0 1)", "(0 0 1)", null, "(0 1 0)", "(0 1 0)"], "change_in_formation_energy_meV": [259, 124, 0, -183, -359], "mean_distance_from_Na_to_its_6_nearest_O_Å": [2.201, 2.213, 2.226, 2.239, 2.252]}, "charge_-2": {"plane": ["(0 1 0)", "(0 1 0)", null, "(0 0 1)", "(0 0 1)"], "change_in_formation_energy_meV": [254, 120, 0, -213, -421], "mean_distance_from_Na_to_its_6_nearest_O_Å": [2.201, 2.213, 2.225, 2.237, 2.249]}, "(0/-1)_above_the_valence_band_eV": [0.501, 0.523, 0.548, 0.539, 0.532], "(-1/-2)_above_the_valence_band_eV": [0.98, 0.98, 0.984, 0.954, 0.922]}, "uniaxial_stress_along_[1 1 0]_unless_another_is_named": {"strain_%": [-1.0, 0.0, 1.0], "stress_GPa": [-3.36, 0.0, 3.15], "volume_change_per_unit_strain": 0.65, "band_gap_eV": [6.59, 6.554, 6.438], "rise_of_the_valence_top_beyond_its_mean_slope_meV": [33, 0, 45], "charge_0": {"direction": ["[0 1 1]", null, "[0 1 -1]"], "change_in_formation_energy_meV": [13, 0, -121], "mean_distance_from_Na_to_its_6_nearest_O_Å": [2.226, 2.231, 2.238]}, "charge_-1": {"direction": ["[1 -1 0]", null, "[1 1 0]"], "change_in_formation_energy_meV": [12, 0, -141], "mean_distance_from_Na_to_its_6_nearest_O_Å": [2.22, 2.226, 2.232]}, "charge_-2": {"direction": ["[1 1 0]", null, "[1 -1 0]"], "change_in_formation_energy_meV": [12, 0, -190], "mean_distance_from_Na_to_its_6_nearest_O_Å": [2.22, 2.225, 2.232]}, "(0/-1)_above_the_valence_band_eV": [0.547, 0.548, 0.528], "(-1/-2)_above_the_valence_band_eV": [0.984, 0.984, 0.936]}}, "run_times": ["HSE06 relaxation and search for lower states of the perfect supercell, in the DFT code (160 atoms): 27 s on one H100.", "HSE06 relaxation and search for lower states, in the DFT code, 3 runs (160 atoms): 25 to 35 s each on one H100.", "HSE06 relaxations and searches for lower states under strain of the perfect supercell, in the DFT code, 2 runs (160 atoms): 40 to 42 s each on one H100.", "HSE06 relaxations and searches for lower states under strain of the perfect supercell, in the DFT code, 6 runs (160 atoms): 38 to 85 s each on one H200.", "HSE06 relaxations and searches for lower states under strain, in the DFT code, 3 runs (160 atoms): 144 to 198 s each on one H100.", "DD-r²SCAN relaxation and search for lower states of the perfect supercell, in the DFT code (160 atoms): 33 s on one H200.", "DD-r²SCAN relaxation and search for lower states, in the DFT code, 3 runs (160 atoms): 37 to 57 s each on one H100.", "r²SCAN relaxation and search for lower states of the perfect supercell, in the DFT code (160 atoms): 104 s on 8 vCPUs (AMD EPYC).", "r²SCAN relaxation and search for lower states, in the DFT code, 3 runs (160 atoms): 154 to 371 s each on 8 vCPUs (AMD EPYC 9755).", "HSEsol relaxation and search for lower states of the perfect supercell, in the DFT code (160 atoms): 41 s on one H200.", "HSEsol relaxation and search for lower states, in the DFT code, 3 runs (160 atoms): 35 to 48 s each on one H100."]}